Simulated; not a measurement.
{"title": "Diffusion of W through IrSi, as an interstitial", "series": ["Guests in IrSi, between the sites", "W in silicides, between the sites"], "method": "Plane-wave PAW DFT in our DFT code, in a neutral periodic cell of the ideal crystal, of fixed size, at 0 K, with no zero-point energy or spin–orbit coupling. The learned potential PET-OMat-S 1.0 proposed starting structures, and gives none of the values. r²SCAN relaxed them with quicker settings: a 2×2×2 k-mesh, a smearing of 0.2 eV, coarser grids, larger cores for a host's late metals, and plane waves that fade out around 390 eV. r²SCAN's energies are single points at those structures, on a 6×6×5 mesh (interpolated from a coarser one) with that cutoff at 570 eV and a search for lower electronic and magnetic states, and are extrapolated from a smearing of 0.1 eV to none. PBEsol, RPBE and optB86b-vdW gave single points on the coarse mesh, with spin only where r²SCAN has moments and with those structures stretched to each one's own lattice, and take r²SCAN's correction for the mesh.", "search": "The potential found 27 forms and tried 83 paths between them. r²SCAN then made 31 relaxations, screened the saddles that could matter by single points, and made 18 climbing-image elastic bands, from bent starts. No saddle's vibrations were calculated. The search lets the guest push out a host atom that stays near, but adds no other defect to the ideal crystal. This is diffusion through the perfect lattice, while in a real film grain boundaries are often much faster.", "definitions": "The migration barrier is the highest saddle of the lowest path found on which the guest can travel without end, over the defect's lowest form. The highest saddle over the guest's own element is the solution energy plus the barrier. The guest comes from body-centred cubic W. A relaxation volume is by how much the defect would swell the crystal at a fixed shape (which the bulk modulus also assumes), and directions are on the conventional cell's three axes.", "known_errors": "Interstitials' barriers in compounds haven't been checked against measurements. In tests, a final mesh 1.6 times as dense moved 9 barriers by 0.01 eV on average (0.4% of their size, and 0.03 eV at most), and 21 vacancies' formation energies by 0.03 eV on average (1.4% of their size, and 0.13 eV at most). Cells of twice the size moved 14 barriers by 0.09 eV on average (3.0% of their size, and 0.39 eV at most), and 12 vacancies' formation energies by 0.07 eV on average (2.3% of their size, and 0.29 eV at most). VASP in our DFT code's place moved 7 barriers by 0.01 eV on average (0.3% of their size, and 0.02 eV at most), and 4 vacancies' formation energies by 0.01 eV on average (0.3% of their size, and 0.02 eV at most). The search can miss a lower path or form. Of 53 routes that a test searched again, twice as hard and with other potentials, 4 ended with a saddle or a resting form over 0.1 eV lower, and 2 with one that much higher, by up to 23% of the barrier. ", "host": {"name": "IrSi", "structure": "MnP type", "space_group": "Pnma (62)", "r²SCAN lattice constants, Å": [5.54, 3.259, 6.265], "r²SCAN bulk modulus, GPa": 242, "supercell": "96 sites, at least 11.61 Å from their images", "formation energy, eV per atom": {"r²SCAN": -0.73, "PBEsol": -0.73, "RPBE": -0.66, "optB86b-vdW": -0.65}, "r²SCAN mean Bader charges, e": {"Ir": -1.32, "Si": 1.32}, "r²SCAN chemical potentials, in eV from the pure elements'": {"Ir-rich": {"Ir": 0.0, "Si": -1.46}, "Si-rich": {"Ir": -1.46, "Si": 0.0}}}, "values": {"migration barrier, eV": {"r²SCAN": 1.51, "PBEsol": 1.55, "RPBE": 1.45, "optB86b-vdW": 1.52}, "solution energy, eV": {"r²SCAN": 3.57, "PBEsol": 3.62, "RPBE": 3.21, "optB86b-vdW": 3.24}, "highest saddle over the guest's own element, eV": {"r²SCAN": 5.09, "PBEsol": 5.17, "RPBE": 4.65, "optB86b-vdW": 4.76}, "directions": "That barrier is for travel along [0 1 0] or any equivalent.", "migration barrier within the (1 0 0) plane or any equivalent, eV": {"r²SCAN": 1.53, "PBEsol": 1.55, "RPBE": 1.46, "optB86b-vdW": 1.52}, "migration barrier in all three dimensions, eV": {"r²SCAN": 1.57, "PBEsol": 1.56, "RPBE": 1.51, "optB86b-vdW": 1.57}, "agreement": "r²SCAN, PBEsol, RPBE and optB86b-vdW put the migration barrier from 1.45 to 1.55 eV, a spread of 7% of r²SCAN's value."}, "rates": {"about": "Each is log₁₀ of a rate in s⁻¹, as ν exp(−E/kT) with that functional's energy. ν is 4.1 THz, the frequency in a sine-shaped well of the limiting hop's r²SCAN height, length and mass. That leaves out the entropy and the number of equivalent hops, which can add two or more decades, and an error of 0.1 eV is 0.75 decades at 400 °C.", "one interstitial's passages over the highest saddle": {"100 °C": {"r²SCAN": -7.8, "PBEsol": -8.3, "RPBE": -6.9, "optB86b-vdW": -8.0}, "400 °C": {"r²SCAN": 1.3, "PBEsol": 1.0, "RPBE": 1.8, "optB86b-vdW": 1.2}, "800 °C": {"r²SCAN": 5.5, "PBEsol": 5.3, "RPBE": 5.8, "optB86b-vdW": 5.5}}}, "the lowest form, in r²SCAN": {"form": "The guest lies off the sites, 1.85 Å from the nearest.", "guest's nearest atoms' distances, Å": {"Si": [2.33, 2.39, 2.39, 2.44], "Ir": [2.47, 2.47, 2.7, 2.75, 2.75, 2.82]}, "guest's Bader charge, e": 0.38, "guest's Bader volume, Å³": 13.4, "guest's moment, μB": 0.0, "relaxation volume, Å³": 24.2, "atoms around the guest (x y z from it, Å)": "Si 2.33 0.00 -0.15; Si -0.24 1.91 -1.41; Si -0.24 -1.91 -1.41; Si -1.29 0.00 2.08; Ir 0.83 2.06 1.09; Ir 0.83 -2.06 1.09; Ir 0.74 0.00 -2.59; Ir -1.97 1.83 0.57; Ir -1.97 -1.83 0.57; Ir -1.99 0.00 -1.99"}, "the highest saddle, in r²SCAN": {"on a hop in which": "an atom of Si moves 1.59 Å and the guest moves 1.4 Å", "guest's nearest atoms' distances, Å": {"Si": [2.4, 2.51, 2.61, 2.93, 3.06], "Ir": [2.46, 2.57, 2.65, 2.8, 2.96]}, "guest's Bader charge, e": 0.86, "guest's Bader volume, Å³": 14.3, "guest's moment, μB": 0.0, "relaxation volume, Å³": 21.9, "atoms around the guest (x y z from it, Å)": "Si 2.11 0.78 0.82; Ir 0.54 -1.19 2.09; Si -0.77 -0.84 -2.24; Ir 0.46 1.18 -2.24; Si -0.53 2.51 -0.48; Ir -2.20 -0.88 1.20; Ir -2.27 0.82 -1.43; Si 1.50 -2.51 0.29; Ir 0.51 2.35 1.73; Si -1.20 0.69 2.73; Ir 0.56 -2.67 -1.89; Ir -2.24 2.23 1.23"}, "path": {"about": "Energies here are r²SCAN's with the quicker settings, over form A, which is the lowest with the final ones. These hops can be repeated without end, and each round advances the guest by 3.26 Å along [0 1 0] on average.", "forms": {"A": {"energy, eV": 0.0, "form": "The guest lies off the sites, 1.85 Å from the nearest."}, "B": {"energy, eV": 1.39, "form": "The guest lies off the sites, 1.02 Å from the nearest. Empty or shared sites: Si (1.0 Å from the guest), Si (1.7 Å from the guest). An atom of Si (2.4 Å from the guest) lies off the sites, 2.25 Å from an atom of Ir. An atom of Si (2.5 Å from the guest) lies off the sites, 2.3 Å from an atom of Ir."}, "C": {"energy, eV": 1.45, "form": "The guest is on a site of Si, 0.22 Å from its centre. An atom of Si (2.5 Å from the guest) lies off the sites, 2.29 Å from an atom of Si."}}, "hops": [{"from": "A", "to": "B", "in which": "an atom of Si moves 1.59 Å and the guest moves 1.4 Å", "top, eV": 1.53}, {"from": "B", "to": "C", "in which": "the guest moves 0.85 Å", "top, eV": 1.47}, {"from": "C", "to": "B", "in which": "the guest moves 0.85 Å", "top, eV": 1.47}, {"from": "B", "to": "A", "in which": "an atom of Si moves 1.59 Å and the guest moves 1.4 Å", "top, eV": 1.53}]}, "run_times": ["r²SCAN relaxation of the perfect supercell, in our DFT code (96 atoms): 40 s on 16 vCPUs (AMD EPYC).", "r²SCAN single points at the full cutoff, on the fine mesh with a search for lower electronic states, and on the coarse mesh, in our DFT code, 8 runs (96 to 97 atoms): 23 to 56 s each on one H100.", "single points in PBEsol, RPBE, optB86b-vdW, in our DFT code, 2 runs (96 to 97 atoms): 12 to 32 s each on one H100.", "relaxations of a reference crystal or molecule in each functional, in our DFT code, 8 runs (1 to 8 atoms): 8 to 105 s each on 8 vCPUs (AMD EPYC).", "a search for forms and paths with the learned potential PET-OMat-S 1.0, which only proposes structures, 2 runs (97 atoms): 756 to 1,282 s each on 8 vCPUs (Intel Xeon).", "a stretch of the search for the lowest path, which is many r²SCAN relaxations and elastic bands, in our DFT code (97 atoms): 918 s on one H100."]}